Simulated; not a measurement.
{"material": "amorphous As₄₉Ge₅Se₃₆.₈S₉.₂", "family": "chalcogenide glasses", "design": {"Ge": 5, "As": 49, "Sb": 0, "Si": 0, "Ga": 0, "chalcogens": {"Se": 80, "S": 20}}, "nominal_atomic_percent": {"As": 49, "Ge": 5, "Se": 36.8, "S": 9.2}, "method": "One small cell of this glass, which a learned potential quenched from the melt. r²SCAN-D3 in the DFT code relaxed the atoms without spin, in a cell whose volume the potential had set, and HSE06 was run on the result. A gap lies between a cell's highest filled and lowest empty levels at Γ. The gap without tail states leaves about four orbitals per hundred atoms out of each band. The formation energy is from the elements' crystals, with no correction. The quench is many orders of magnitude faster than any real melt's, and the glass has no hydrogen or pores, so a deposited film may be denser or lighter. This composition may crystallise or unmix when it is really melted. In tests r²SCAN-D3 lowered the potential's resting cells by 20 to 75 meV/atom, so the potential's structures are approximate.", "check_against_measurements": "None of these values has been checked against measurements.", "atoms_in_the_cell": {"As": 38, "Ge": 4, "S": 7, "Se": 29}, "shows_crystalline_order": false, "formation_energy_ev_per_atom": -0.022, "r2scan_gap_ev": 0.504, "r2scan_gap_without_tail_states_ev": 1.54, "hse06_gap_ev": 0.756, "hse06_gap_without_tail_states_ev": 1.987, "relaxation": {"converged": true, "steps": 16, "energy_change_ev": -2.268, "largest_force_left_ev_per_angstrom": 0.05}, "structure_from_the_learned_potential": {"cubic_cell_side_angstrom": 13.198, "positions_angstrom": {"As": [[10.653, 4.544, 10.858], [10.832, 2.106, 1.274], [2.715, 2.686, 5.879], [10.679, 2.823, 4.829], [5.971, 12.166, 10.453], [2.717, 6.259, 6.381], [4.452, 4.164, 8.774], [7.154, 8.121, 8.513], [4.465, 1.765, 3.177], [10.533, 0.817, 3.363], [4.64, 7.394, 5.217], [8.817, 9.776, 9.287], [8.669, 6.975, 2.032], [1.451, 2.393, 11.096], [10.739, 8.174, 9.58], [0.883, 11.695, 9.413], [9.682, 5.972, 9.01], [0.862, 5.11, 3.719], [0.401, 9.468, 1.343], [4.342, 6.511, 9.638], [8.218, 9.758, 11.694], [1.917, 8.32, 3.258], [8.157, 7.235, 11.903], [3.377, 12.391, 6.59], [9.281, 9.389, 2.237], [5.249, 9.537, 7.66], [13.044, 5.387, 10.756], [5.379, 2.133, 12.238], [2.596, 6.166, 2.213], [8.482, 2.07, 0.44], [9.852, 12.661, 12.034], [7.144, 2.082, 10.4], [2.022, 9.042, 11.761], [2.701, 12.304, 4.155], [1.706, 10.629, 7.226], [10.639, 6.474, 3.901], [8.088, 0.936, 3.903], [0.787, 7.155, 5.136]], "Ge": [[11.922, 3.286, 8.084], [8.079, 10.134, 5.694], [11.467, 10.898, 7.088], [3.698, 3.461, 11.007]], "S": [[10.292, 10.439, 12.313], [6.472, 11.223, 6.824], [10.7, 2.553, 9.783], [0.309, 9.781, 10.499], [9.709, 11.654, 5.95], [0.638, 7.762, 13.075], [3.736, 9.232, 4.205]], "Se": [[4.357, 10.549, 9.694], [8.577, 2.281, 5.861], [6.007, 0.723, 8.786], [7.467, 2.808, 2.502], [8.135, 12.899, 0.528], [0.891, 3.83, 9.094], [3.586, 5.72, 11.8], [12.224, 5.694, 2.271], [2.371, 7.361, 8.503], [10.989, 8.855, 3.88], [2.016, 1.474, 3.787], [4.863, 12.607, 3.117], [7.34, 10.142, 3.426], [2.17, 1.022, 7.524], [11.755, 12.231, 9.031], [10.084, 6.779, 0.089], [12.234, 1.762, 6.328], [8.189, 7.859, 6.355], [6.66, 7.351, 0.558], [4.547, 5.674, 3.499], [2.069, 10.796, 0.264], [11.176, 5.349, 7.232], [6.765, 4.232, 9.397], [0.392, 3.945, 12.594], [0.1, 11.355, 5.637], [11.782, 0.272, 0.062], [5.033, 2.206, 5.485], [11.671, 8.563, 7.407], [4.36, 13.19, 11.948]]}}, "structure_relaxed_by_dft": {"cubic_cell_side_angstrom": 13.198, "positions_angstrom": {"As": [[10.51, 4.389, 10.971], [10.541, 2.274, 1.222], [2.549, 2.747, 5.806], [10.511, 3.003, 4.843], [5.895, 12.175, 10.399], [3.006, 6.295, 6.374], [4.696, 4.153, 8.688], [7.233, 7.961, 8.515], [4.646, 2.093, 3.014], [10.587, 1.011, 3.336], [4.724, 7.488, 4.97], [8.837, 9.591, 9.477], [8.514, 6.468, 2.464], [1.248, 2.433, 10.489], [10.807, 8.113, 9.814], [1.174, 11.758, 9.261], [9.656, 5.949, 9.185], [1.051, 5.049, 3.82], [0.526, 9.989, 1.706], [4.531, 6.376, 9.81], [8.151, 9.513, 11.855], [1.755, 8.264, 3.364], [8.264, 6.98, 12.128], [3.504, 12.467, 6.334], [8.826, 8.88, 2.051], [5.502, 9.517, 7.561], [12.581, 5.557, 11.433], [5.028, 2.064, 12.219], [2.46, 6.2, 2.126], [8.104, 2.109, 0.58], [9.426, 12.593, 12.072], [6.996, 1.962, 10.61], [1.876, 9.124, 12.033], [2.693, 12.523, 3.942], [1.972, 10.592, 7.078], [10.814, 6.677, 3.903], [8.23, 0.674, 4.06], [0.873, 7.004, 5.344]], "Ge": [[12.073, 3.459, 8.005], [8.26, 10.086, 5.697], [11.678, 10.749, 7.083], [3.52, 3.373, 10.756]], "S": [[10.12, 10.498, 12.493], [6.835, 11.233, 6.972], [10.935, 2.551, 9.656], [0.389, 10.092, 10.63], [9.987, 11.505, 5.822], [0.114, 8.419, 0.159], [3.663, 9.206, 3.997]], "Se": [[4.399, 10.505, 9.489], [8.665, 1.968, 6.031], [6.003, 0.769, 8.793], [7.268, 2.61, 2.812], [7.861, 12.935, 0.718], [1.006, 4.118, 8.824], [3.227, 5.576, 11.675], [12.282, 5.444, 2.454], [2.854, 7.527, 8.43], [10.999, 8.966, 3.203], [1.877, 1.585, 3.72], [4.863, 12.901, 2.889], [7.405, 10.219, 3.51], [2.247, 1.012, 7.399], [12.133, 12.384, 8.743], [10.023, 6.409, 0.523], [12.392, 2.121, 6.068], [8.329, 7.808, 6.376], [6.582, 6.881, 0.532], [4.618, 5.943, 3.123], [2.443, 10.821, 0.543], [10.951, 5.363, 7.215], [6.929, 4.108, 9.616], [0.387, 3.722, 12.49], [0.224, 10.948, 5.48], [11.365, 0.583, 12.952], [4.955, 2.545, 5.367], [11.86, 8.478, 7.655], [4.109, 13.103, 11.765]]}}, "run_times": ["a learned potential's quench at 0.5 K/ps in LAMMPS, 4 melts to a run, 4 runs (399 to 400 atoms): 4,590 to 7,887 s each on 4 vCPUs (AMD EPYC, Intel Xeon).", "a learned potential's quench of 6 small cells in LAMMPS (78 atoms): 218 s on 4 vCPUs (AMD EPYC).", "r²SCAN-D3 relaxation, 6 runs (78 to 82 atoms): 120 to 312 s each on 16 vCPUs (AMD EPYC, Intel Xeon).", "r²SCAN-D3 single point, 6 runs (78 to 82 atoms): 9 to 14 s each on 16 vCPUs (AMD EPYC, Intel Xeon).", "HSE06 single point, 6 runs (78 to 82 atoms): 27 to 51 s each on 16 vCPUs (AMD EPYC, Intel Xeon)."]}